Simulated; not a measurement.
{"property": "local vibrational modes of a defect", "host": "monoclinic ZrO₂", "formula": "ZrO2", "defect": "C on a site of O paired with Ge on a site of Zr", "symbol": "C_O–Ge_Zr", "charge": "+2", "space_group_of_the_host": "P2_1/c", "series": ["Local modes of C on a site of O paired with another defect, in monoclinic ZrO₂", "Local modes of C_O–Ge_Zr in monoclinic ZrO₂, by charge", "Local modes of C_O–Ge_Zr(+2) across hosts"], "method": "Every value is calculated by DFT, and not measured, in the plane-wave PAW program VASP 6.6.1, and is in the meta-GGA r²SCAN unless it's under another method's name. The cell has 72 sites, on the lattice of r²SCAN in our DFT code, with one mean-value k-point, a cutoff of 500 eV and the PAW files C_GW_new, Ge_d, O_GW_new and Zr_sv_GW. Its charge has a uniform background, and its forces no correction for that. Each run began with a rough one in PBEsol, from neutral atoms, whose mismatch in charge can set off a BRMIX warning there. The form and spin that it starts from were the lowest at this charge in HSE06, in a search of many sites, shapes and spins in our DFT code, on an earlier build, in which this charge is stable for some Fermi levels. That leaves out states whose carrier spreads into the host's bands. Such a search misses a lower form in about 4% of cases. r²SCAN relaxed that start, and moved the light atom (C#1) by ±0.02 Å along three axes. The other force constants began as the perfect supercell's in r²SCAN, with guessed springs for new bonds. Those that a local mode needs were then calculated, by further moves along it, until at least 95% of it lay along calculated moves. That analysis is by our own code. To compare methods, the screened hybrid HSE06 and the GGAs PBEsol and RPBE were each set to relax the defect in that cell, and to move it there along the highest of those modes, up to three (only the highest of a degenerate set), allowing for a small change in their shape. All keep that one lattice. Each method's own would change its values. There is no dispersion term, spin–orbit coupling, temperature or zero-point expansion of the lattice.", "lab_check": "For modes of heavier atoms, r²SCAN passed a check against 45 measured lines in semiconductors, with none in an oxide. It found no mode for one. Its harmonic values of the rest were 2.0% off on average and 9% at worst, and its changes between defects in one host were 8% off, with the right sign in 269 of the 270 that were over 3%. HSE06 was about 2% off, and PBEsol and RPBE 3 to 4% too low. Over both H and heavier atoms, 45 isotope shifts were 4.6% off. Most of the measured lines were read in abstracts, reviews and tables, and no mode in a gap of the host's bands was among them.", "known_error": "In 95 defects in oxides, nitrides and other crystals with wide gaps, a cell of about twice this size changed local modes by 0.5% on average and 2.6% at most, but for one that relaxed otherwise. A 2×2×2 k-mesh changed those of about 120 defects by 0.2% on average and 3% at most. Harder PAW files at 950 eV changed 115 defects' modes by 0.5% on average and 7% at most. Moving every atom changed three defects' by at most 0.2%. A mode near a band's edge can count as local in one cell and not in another, and one can be missed if it's weakly localised, above all in a gap, or if it lies mostly on a displaced neighbour. Under 1,000 cm⁻¹ HSE06's values, which come from its forces, are now and then rough. ", "definitions": "A local mode here lies outside the perfect crystal's phonon bands (over 1% above their top, or in a gap and 2.5% clear of them), and has at least 30% of its kinetic energy on the light atoms and their neighbours. The defect's other atoms may have modes of their own, which are given apart, and only where they were calculated and lie over 2% above the bands. The point group is that of the atoms within about 3 Å of the defect, to 0.05 Å. Modes that it makes degenerate are given as one, at their mean, since the cell's shape and its k-points can split them, and can lower the point group too. Wavenumbers are harmonic unless they're called anharmonic, and are for each element's commonest isotope. Whether a mode shows in infrared absorption or Raman scattering isn't calculated. A light atom's force constants and own wavenumbers are with every other atom held, along its three principal axes, and aren't lines of a spectrum. Its quartiles are those of the wavenumbers among which its kinetic energy along that axis is shared once all atoms move. Inside the host's bands these are rough, since they rest mostly on the perfect crystal's force constants, and are no sharp lines. A small v is a vacancy.", "structure_in_r²SCAN": {"shape": "One C lies between the sites, with 2 O at 1.27 to 1.29 Å and 1 Ge at 1.94 Å. One Ge lies between the sites, with 3 O at 1.90 to 2.24 Å and 1 C at 1.94 Å. A 7-fold site of Zr is empty, 1.05 Å from the C and 1.01 Å from the Ge. A 3-fold site of O is empty, 2.61 Å from the C and 1.30 Å from the Ge. The two empty sites are 2.05 Å apart. Those two atoms are 1.94 Å apart.", "point_group": "C1", "atoms_Å": {"C#1": "0.000 0.000 0.000", "O#2": "-1.049 0.466 -0.546", "O#3": "0.696 0.640 0.878", "Ge#4": "0.129 -1.907 -0.327"}, "largest_force_left_eV/Å": 0.009}, "electrons_in_r²SCAN": {"net_spin_μB": 0, "least_gap_within_one_spin_at_the_k_point_eV": 3.0, "energies_of_other_net_spins_above_it_unrelaxed_eV": {"2 μB": 2.72}}, "top_of_the_host's_phonon_bands_in_r²SCAN": "806 cm⁻¹, from the force constants of a perfect cell of 144 sites. Those lack the long-range field of the longest longitudinal optical waves, which may lie higher, or in a gap. Without that field a gap among the optical bands can also close, and a mode in it then isn't listed.", "local_modes": [{"r²SCAN_wavenumber_cm⁻¹": 1427, "degeneracy": 1, "lies": "77% above the host's phonon bands", "motion": "It mainly stretches O#2–C#1.", "shares_of_its_kinetic_energy": {"C#1": 0.67, "O#2": 0.29, "O#3": 0.04}, "moves_for_a_longest_of_1": {"C#1": "0.82 -0.23 0.53", "O#2": "-0.46 0.25 -0.23", "O#3": "-0.12 -0.07 -0.15"}, "changes_of_bonds_with_those_moves": {"C#1–O#2": 1.55, "C#1–O#3": -0.89, "C#1–Ge#4": -0.19}, "isotopes_in_r²SCAN": [{"change": "¹³C in place of ¹²C at C#1", "wavenumber_cm⁻¹": 1390, "shift_cm⁻¹": -36.9}, {"change": "¹⁸O in place of ¹⁶O at O#2", "wavenumber_cm⁻¹": 1406, "shift_cm⁻¹": -20.9}], "by_method_cm⁻¹": {"r²SCAN": 1427, "HSE06": 1485, "PBEsol": 1415, "RPBE": 1403}, "methods'_range_as_%_of_their_mean": 5.7}, {"r²SCAN_wavenumber_cm⁻¹": 1344, "degeneracy": 1, "lies": "67% above the host's phonon bands", "shares_of_its_kinetic_energy": {"C#1": 0.63, "O#3": 0.28, "O#2": 0.09}, "moves_for_a_longest_of_1": {"C#1": "-0.08 -0.91 -0.41", "O#2": "-0.23 0.20 -0.07", "O#3": "0.25 0.36 0.37"}, "changes_of_bonds_with_those_moves": {"C#1–O#2": 0.38, "C#1–O#3": 1.34, "C#1–Ge#4": -0.99}, "isotopes_in_r²SCAN": [{"change": "¹³C in place of ¹²C at C#1", "wavenumber_cm⁻¹": 1312, "shift_cm⁻¹": -32.8}, {"change": "¹⁸O in place of ¹⁶O at O#3", "wavenumber_cm⁻¹": 1323, "shift_cm⁻¹": -21.1}], "by_method_cm⁻¹": {"r²SCAN": 1344, "HSE06": 1392, "PBEsol": 1308, "RPBE": 1311}, "methods'_range_as_%_of_their_mean": 6.2}], "light_atoms_in_r²SCAN": [{"atom": "C#1", "neighbours_Å": {"O#2": 1.271, "O#3": 1.29, "Ge#4": 1.939}, "principal_axes": [{"axis": "0.79 0.05 0.62", "force_constant_eV/Å²": 63.6, "own_wavenumber_cm⁻¹": 1201, "quartiles_cm⁻¹": [500, 1430, 1430]}, {"axis": "0.21 -0.96 -0.20", "force_constant_eV/Å²": 56.1, "own_wavenumber_cm⁻¹": 1128, "quartiles_cm⁻¹": [800, 1340, 1340]}, {"axis": "-0.58 -0.29 0.76", "force_constant_eV/Å²": 11.9, "own_wavenumber_cm⁻¹": 519, "quartiles_cm⁻¹": [410, 570, 600]}]}], "bonds_by_method_Å": {"mean from C#1 to O#2 and O#3": {"r²SCAN": 1.281, "HSE06": 1.273, "PBEsol": 1.286, "RPBE": 1.289}}, "host_crystal": {"primitive_cell_Å": ["5.1534 0.0000 -0.0098", "0.0000 5.2249 0.0000", "-0.8617 0.0000 5.2606"], "supercell_matrices": {"72 sites": [[-1, 1, 1], [-1, -1, 1], [1, 0, 2]]}}, "run_times": ["r²SCAN relaxation, force constants and local modes, in VASP, in the small cell (72 atoms): 4,796 s on 16 vCPUs (AMD EPYC).", "HSE06 relaxation and displacements, in VASP, in the small cell (72 atoms): 3,771 s on 32 vCPUs (AMD EPYC).", "PBEsol relaxation and displacements, in VASP, in the small cell (72 atoms): 384 s on 16 vCPUs (Intel Xeon).", "RPBE relaxation and displacements, in VASP, in the small cell (72 atoms): 430 s on 16 vCPUs (AMD EPYC).", "r²SCAN single point at another spin, in VASP, in the small cell (72 atoms): 250 s on 16 vCPUs (Intel Xeon)."]}